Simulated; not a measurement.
{"formula": "NaRa2IrO6", "space_group": "Fm-3m", "property": "magnetic ground state among collinear orders", "method": {"name": "r²SCAN", "program": "The DFT code, and the DFT code for spin–orbit coupling, in r²SCAN's locally collinear form", "known_error": "On oxides and halides that come out as metals without a U in our tests, it told rightly whether a magnet has a net moment or is an antiferromagnet in 25 of 44, and gave moments to 32 of 38 that have no magnetic order."}, "notes": ["The moments are spins alone, and a site's is that within a sphere whose radius is about 0.4 of its atom's shortest bond. That holds only a third to three quarters of a 4d or 5d ion's spin.", "The values with spin–orbit coupling rest on a further run, with no atom moved and the spins started along c. All the others leave it out.", "Nearly all the compounds of Ra from which the hull is built are copies of like elements' compounds, so a missing competing phase is likelier than usual.", "Without a U, r²SCAN can turn an insulating oxide or halide with moments into a metal.", "The magnetic orders were compared without spin–orbit coupling, which is strong on Ir, and can change which is lowest.", "r²SCAN can give a metal moments that are too large, or that the real one lacks, and can choose the wrong order."], "caution": "Some of these results are doubtful; see the notes after them.", "values": {"magnetic_order": "antiferromagnetic", "kind_of_order_is_decided_in_this_method": true, "net_moment_μB_per_formula_unit": 0.0, "site_moments_μB": {"Ir": [0.71, -0.71], "O": [0.11, -0.11]}, "with_spin_orbit": {"sizes_of_spin_moments_μB": {"Ir": 0.65}}, "without_it_on_the_same_k_points": {"sizes_of_spin_moments_μB": {"Ir": 0.72}}, "list_of_orders": [{"order": "the ground state's order (spins opposed in half of the Ir–Ir pairs at 5.95 Å)", "energy_meV_per_magnetic_atom": -37}, {"order": "spins opposed in 2/3 of the Ir–Ir pairs at 5.95 Å", "energy_meV_per_magnetic_atom": -35}, {"order": "parallel spins", "energy_meV_per_magnetic_atom": 0}, {"order": "no moments", "energy_meV_per_magnetic_atom": 140}]}, "structure": {"cell": {"a": 8.406}, "sites": [["Na", "4a", 0, 0, 0], ["Ra", "8c", 0.25, 0.25, 0.25], ["Ir", "4b", 0.5, 0.5, 0.5], ["O", "24e", 0.2739, 0, 0]], "relaxed_in": "r²SCAN", "starting_structure": "a guess, made by putting other elements into another crystal's structure, with its cell estimated from like compounds, by learned potentials and a fit to DFT's volumes"}, "ground_state": {"method": "r²SCAN", "program": "The DFT code, and the DFT code for spin–orbit coupling, in r²SCAN's locally collinear form", "energy_above_hull_meV_per_atom": 0}, "notes_on_the_results": {"notes": ["By their coarse meshes of k-points, the list's energies can be several meV off.", "Spins are opposed in half of the Ir–Ir pairs at 5.94 Å and in all at 8.41 Å. The spins form alternating (111) layers, 4.9 Å apart.", "This is the lowest state found from eight collinear starts. The list's distances and energies, per Ir, are from rougher runs with fewer k-points, on the structure relaxed from parallel spins. With the two compared states relaxed and with the full k-points, this state lies 40 meV per Ir below parallel spins.", "The Ir ions lie on a symmetry axis and, by a rough count from the net moment, may have their d level partly filled. Uniform strains that split it led to no clearly lower state, but no run started from a Jahn–Teller distortion that alternates from ion to ion. So r²SCAN could have missed a gap that needs such a distortion, or an order of the orbitals or charges.", "In its magnetic order, a distortion strains the crystal by up to 0.2% and shifts atoms by up to 0.01 Å, which is averaged out in the structure that is given.", "The spins' common axis was held where it started, and another may be lower in energy.", "With spin–orbit coupling, Ir's spin density can point many ways within each atom, and r²SCAN has no unique form for that. The run with it takes the locally collinear form, which follows the spin's direction at each point. The gap and Ir's spin can depend strongly on that choice, and on the code. The projected form, which is the DFT code's default and takes only the spin along one axis, tends to give narrower gaps, and the multicollinear form wider ones. None is known to be the most accurate.", "The integral of the spin density's size, whatever its direction, is 1.78 μB per formula unit with the coupling and 1.92 without it."]}}